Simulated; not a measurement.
{"material": "P-4m2 InGaP₂(100) [zincblende (110)] on P-4m2 InGaAs₂(100) [zincblende (110)]", "family": "junctions of semiconductors and insulators", "design": {"substrate": "InGaAs2", "film": "InGaP2", "fit": 1}, "method": "One abrupt interface between two stoichiometric slabs in vacuum, at 0 K, with the film strained to the substrate. Indices are on the axes of each space group's standard setting. Each crystal was relaxed beforehand in r²SCAN+rVV10 in VASP. The learned potential PET-MAD ranked its faces and endings, and with D3 chose the arrangement, and but for magnetic metals and some other magnets set the film's thinning and inner displacements and each slab's far face, which DFT holds as they are. r²SCAN+rVV10 in our DFT code (PAW, 480 eV, dipole correction) relaxed up to 6 Å on each side of the interface, and the same atoms of each slab alone, for up to three pairs of endings. The values are those of the pair with the highest work of separation less the cost of its two cuts, which is the potential's less what the bare slabs gain in DFT. Band edges are those of the unstrained bulk crystals in HSE06, plus any spin–orbit shift from r²SCAN in VASP, lined up by the atoms' potentials in each slab's middle, and followed to the interface along any field there.", "check_against_measurements": {"summary": "The valence offsets were compared with published measurements on 103 pairs, whatever face was measured, and the conduction offsets on 40, many of them derived from measured gaps. They were 0.91 and 0.93 eV off (root mean square). Half of the valence offsets were within 0.38 eV, but 19 missed by over 1 eV, and the worst by 3.9 eV. Sorted afterwards, those with a face that is said to be made neutral by a partly filled plane, or with a warning of a field, did no better than predicting no change, and those with a gap of over 6 eV were about 1.2 eV off. The work and the dipole are unchecked. About a fifth of the library was added after this comparison: most of its magnets, ordered alloys and semimetals, every crystal of over 24 atoms, and those with Pr, Nd or a noble gas.", "properties": {"valence offset": {"bar": "missed, with a mean error in a change of 0.92 eV, against a bar of 0.35 and 1.76 for predicting no change", "least_change_taken_as_resolved": "0.95 eV"}, "conduction offset": {"bar": "missed, with a mean error in a change of 0.70 eV, against a bar of 0.35 and 1.42 for predicting no change", "least_change_taken_as_resolved": "0.95 eV"}}}, "warnings": ["Under this face, InGaAs₂'s ordered cell has planes with unlike shares of In and Ga, where a random alloy's are alike. So its bare levels and the values belong to this ordering and ending, and needn't be the alloy's.", "Under this face, InGaP₂'s ordered cell has planes with unlike shares of In and Ga, where a random alloy's are alike. So its bare levels and the values belong to this ordering and ending, and needn't be the alloy's.", "InGaAs₂ is a small ordered cell, which stands for a crystal whose mixed atoms are usually disordered. Its gap and band edges may differ from a random one's by a few tenths of an eV.", "InGaP₂ is a small ordered cell, which stands for a crystal whose mixed atoms are usually disordered. Its gap and band edges may differ from a random one's by a few tenths of an eV.", "Nothing tests how far the two crystals would react in time, or whether this interface could be grown. Other faces, endings or oxygen contents can give very different values."], "substrate": {"formula": "InGaAs2", "space_group": "P-4m2", "lattice_lengths_A": [4.129, 4.129, 5.929], "face": "(100)", "cells_in_the_ending": 1, "outer_planes_before_relaxing": "GaAs, InAs at 2.1 Å", "on_the_relaxed_bare_face": "each element's outermost atom lies at a depth of 0.0 Å for As, 0.8 Å for Ga and 2.2 Å for In", "hse06_gap_eV": 0.56, "r2scan_rvv10_gap_without_spin_orbit_coupling_eV": 0.33, "spin_orbit_coupling_included": true, "bare_ionisation_energy_eV": 5.18, "bare_electron_affinity_eV": 4.62}, "film": {"formula": "InGaP2", "space_group": "P-4m2", "lattice_lengths_A": [3.985, 3.985, 5.709], "face": "(100)", "cells_in_the_ending": 1, "outer_planes_before_relaxing": "GaP, InP at 2.0 Å", "on_the_relaxed_bare_face": "each element's outermost atom lies at a depth of 0.0 Å for P, 0.7 Å for Ga and 2.0 Å for In", "note": "The lattice lengths are the unstrained crystal's, and the bare levels the strained film's.", "hse06_gap_eV": 1.78, "r2scan_rvv10_gap_without_spin_orbit_coupling_eV": 1.39, "spin_orbit_coupling_included": true, "bare_ionisation_energy_eV": 5.84, "bare_electron_affinity_eV": 4.06}, "fit": "1 cell of InGaP₂(100) on 1 of InGaAs₂(100), with [010] along [010], in 24.5 Å² and 48 atoms; the film is strained by +3.9% and +3.6% in the plane and −2.0% along its normal", "values": {"valence_offset_eV": -0.55, "conduction_offset_eV": 0.68, "work_of_separation_J_per_m2": 1.7, "shortest_distance_across_A": 2.38, "interface_dipole_eV": 0.11, "alignment": "straddling (type I), with the lower conduction edge in InGaAs₂ and the higher valence edge in InGaAs₂"}, "standard_errors": {}, "definitions": {"valence_offset_eV": "The film's valence edge less the substrate's.", "conduction_offset_eV": "The film's conduction edge less the substrate's.", "work_of_separation_J_per_m2": "The energy to part the interface into two relaxed slabs, with the film still strained.", "shortest_distance_across_A": "The shortest distance between an atom of the substrate and one of the film.", "interface_dipole_eV": "How far joining raises the film's levels against the substrate's, from where a common vacuum level puts them."}, "search": ["the learned potential PET-MAD, with D3's dispersion, relaxed 64 placings of 4 pairs of endings, and has a work of separation of 1.67 J/m² for this one", "InGaAs₂ ends, before relaxing and in one cell of its face, in GaAs, InAs at 2.1 Å", "InGaP₂ ends, before relaxing and in one cell of its face, in GaP, InP at 2.0 Å", "InGaAs₂'s indices are on its ordered cell's axes, and its (100) is the (110) face of its parent zincblende", "InGaP₂'s indices are on its ordered cell's axes, and its (100) is the (110) face of its parent zincblende"], "other_endings": ["in the same DFT with InGaAs₂ ending in InAs, GaAs at 2.1 Å, which ranks 0.08 J/m² behind: valence offset −0.51 eV, conduction offset +0.72 eV, dipole +0.37 eV and work of separation 1.63 J/m², with a bare ionisation energy of 4.96 eV for InGaAs₂ and Ga–As nearest across (its joined cell's furthest atom, of Ga, moved 0.04 Å)", "in the same DFT with InGaAs₂ ending in InAs, GaAs at 2.1 Å and InGaP₂ ending in InP, GaP at 2.0 Å, which ranks 0.09 J/m² behind: valence offset −0.50 eV, conduction offset +0.72 eV, dipole +0.08 eV and work of separation 1.62 J/m², with a bare ionisation energy of 4.96 eV for InGaAs₂, a bare ionisation energy of 5.54 eV for InGaP₂ and P–In nearest across (its joined cell's furthest atom, of P, moved 0.11 Å)"], "bonding": "shortest distance across 2.38 Å (P–Ga, the film's atom first); contacts within 1.17 times their covalent radii and 0.7 Å of both atoms' shortest: P–Ga 4.1 per nm² at 2.38 Å, Ga–As 4.1 per nm² at 2.47 Å", "structure": {"cell_A": [[4.129, 0.0, 0.0], [0.0, 5.929, 0.0], [0.0, 0.0, 60.48]], "symbols": "In As Ga As In As Ga As In As Ga As In As Ga As In As Ga As In As Ga As In P Ga P In P Ga P In P Ga P In P Ga P In P Ga P In P Ga P", "substrate_atoms": 24, "positions_from_the_learned_potential_A": [[4.12, 5.51, 7.69], [2.06, 4.1, 7.05], [2.07, 2.98, 9.25], [0.0, 1.6, 9.3], [0.0, 5.92, 11.39], [2.06, 4.31, 11.37], [2.06, 2.96, 13.44], [0.0, 1.6, 13.44], [0.0, 0.0, 15.5], [2.06, 4.33, 15.5], [2.06, 2.96, 17.57], [0.0, 1.6, 17.57], [0.0, 0.0, 19.63], [2.06, 4.33, 19.63], [2.06, 2.96, 21.7], [0.0, 1.6, 21.7], [0.0, 0.0, 23.76], [2.06, 4.33, 23.76], [2.07, 2.95, 25.81], [0.0, 1.59, 25.84], [4.13, 0.0, 27.92], [2.06, 4.32, 27.86], [2.06, 3.0, 29.94], [4.13, 1.58, 30.03], [2.05, 2.47, 52.88], [4.12, 1.15, 53.43], [4.12, 5.83, 51.4], [2.06, 4.51, 51.4], [2.05, 2.87, 49.38], [4.12, 1.29, 49.41], [4.11, 5.85, 47.45], [2.05, 4.53, 47.45], [2.05, 2.88, 45.5], [4.12, 1.31, 45.5], [4.11, 5.85, 43.54], [2.05, 4.53, 43.54], [2.05, 2.88, 41.59], [4.12, 1.31, 41.59], [4.11, 5.85, 39.64], [2.05, 4.53, 39.64], [2.05, 2.88, 37.69], [4.12, 1.31, 37.69], [4.12, 5.85, 35.75], [2.05, 4.52, 35.72], [2.06, 2.89, 33.74], [4.12, 1.32, 33.83], [4.12, 5.88, 31.88], [2.06, 4.54, 31.76]], "relaxed_positions_A": [[4.12, 5.51, 7.69], [2.06, 4.1, 7.05], [2.07, 2.98, 9.25], [0.0, 1.6, 9.3], [0.0, 5.92, 11.39], [2.06, 4.31, 11.37], [2.06, 2.96, 13.44], [0.0, 1.6, 13.44], [0.0, 0.0, 15.5], [2.06, 4.33, 15.5], [2.06, 2.96, 17.57], [0.0, 1.6, 17.57], [0.0, 0.0, 19.63], [2.06, 4.33, 19.63], [2.06, 2.96, 21.7], [0.0, 1.6, 21.7], [0.0, 0.0, 23.76], [2.06, 4.33, 23.76], [2.07, 2.95, 25.81], [0.0, 1.59, 25.84], [4.13, 0.0, 27.92], [2.06, 4.32, 27.86], [2.06, 3.0, 29.94], [4.13, 1.58, 30.03], [2.05, 2.47, 52.88], [4.12, 1.15, 53.43], [4.12, 5.83, 51.4], [2.06, 4.51, 51.4], [2.05, 2.87, 49.38], [4.12, 1.29, 49.41], [4.11, 5.85, 47.45], [2.05, 4.53, 47.45], [2.05, 2.88, 45.5], [4.12, 1.31, 45.5], [4.11, 5.85, 43.54], [2.05, 4.53, 43.54], [2.05, 2.88, 41.59], [4.12, 1.31, 41.59], [4.11, 5.85, 39.64], [2.05, 4.53, 39.64], [2.05, 2.88, 37.69], [4.12, 1.31, 37.69], [4.12, 5.85, 35.75], [2.05, 4.52, 35.72], [2.06, 2.89, 33.74], [4.12, 1.32, 33.83], [4.12, 5.88, 31.88], [2.06, 4.54, 31.76]], "largest_force_eV_per_A": 0.055}, "run_times": ["structure search with the learned potential PET-MAD and D3 (48 atoms): 167 s on 16 vCPUs (AMD EPYC).", "r²SCAN+rVV10 potentials and edges of a bulk crystal in our DFT code, 2 runs (4 atoms): 5 to 6 s each on 16 vCPUs (AMD EPYC).", "HSE06 band edges of a bulk crystal in our DFT code, 2 runs (4 atoms): 7 to 8 s each on 16 vCPUs (AMD EPYC).", "r²SCAN+rVV10 relaxation of a slab in our DFT code, 7 runs (24 to 48 atoms): 32 to 56 s each on 16 vCPUs (AMD EPYC, Intel Xeon).", "r²SCAN+rVV10 single point of a slab in our DFT code, 7 runs (24 to 48 atoms): 15 to 63 s each on 16 vCPUs (AMD EPYC, Intel Xeon)."]}